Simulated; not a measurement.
{"property": "segregation of a dopant, solute or vacancy to a planar fault", "host": "Mo", "host_structure": "bcc", "fault": "top of the slip by 1/2[1 1 -1] on (1 1 2)", "guest": "Ta on a site of Mo", "series": ["Guests on sites of Mo at the top of the slip by 1/2[1 1 -1] on (1 1 2) in bcc Mo"], "definition": "A segregation energy is that of the cell with the guest at a site, less that with it at the reference, 11.0 Å from the fault's middle. A negative one means that the fault binds the guest. The crystal has slipped by 0.43 of the vector, where its energy is highest, so a negative one lowers the barrier to slip.", "method": "r²SCAN, with plane waves and PAW, in a fixed periodic cell of 102 sites, in which the faults lie 22 Å apart and the guest 8.9 Å from its images. The learned potential PET-MAD, which knows no charge, relaxed 15 starts, with the guest or its neighbours pushed off each site. r²SCAN relaxed every atom, from each ideal site, keeping each start's symmetry, with each atomic plane's centre held sideways. The plane waves faded out smoothly about a cutoff of 450 eV, with Gaussian smearing of 0.2 eV, and energies are taken to zero width. It was relaxed on 4×4×1 k-points, and its energy is on 7×7×2. The DFT code's search for lower electronic states ran on each final structure, on the coarser mesh, and included magnetic ones. PBEsol and RPBE repeated the main sites as single points on r²SCAN's structures, at 300 and 300 eV. The structures were scaled by 0.993 for PBEsol and 1.008 for RPBE, which brings the pure host to that functional's own volume. There is no spin–orbit coupling, and no vibration or temperature. Neighbours are listed out to 3.33 Å, or to 1.22 times the nearest one's distance if that is more.", "known_errors": "These segregation energies haven't been checked against measurements. Wider or longer cells, or denser k-meshes, moved the energies of ten substitutional solutes in nonmagnetic elemental metals by 0.005 eV (5%) on average, and at most by 0.02. Larger cells weren't tried in compounds. A search with three times the starts and no symmetry changed one of 13 cases drawn at random, none of them an interstitial, by over 0.01 eV. That was Ni in TiN, by 0.06, which can leave its site in several directions. A metal's expansion is an estimate, corrected by the finer mesh's stress and a guessed stiffness, and can differ by 0.05 Å from its relaxed structure's.", "segregation_energy_on_the_site_nearest_the_fault's_middle_eV": {"r2SCAN": 0.09, "PBEsol": 0.104, "RPBE": 0.095}, "agreement": "The methods agree on the sign. They span 0.014, or 15% of their mean size.", "lowest_site_near_the_fault": {"height_ang": -2.03, "segregation_energy_eV": {"r2SCAN": 0.05, "PBEsol": 0.063, "RPBE": 0.054}}, "sites": [{"height_ang": -0.75, "segregation_energy_eV": {"r2SCAN": 0.09, "PBEsol": 0.104, "RPBE": 0.095}, "r2SCAN": {"without_the_guest": {"neighbours_ang": "2 Mo at 2.701, 3 Mo at 2.724, 2 Mo at 2.729, 1 Mo at 2.857, 3 Mo at 3.147", "bader_charge_e": -0.03}, "neighbours_ang": "2 Mo at 2.748, 2 Mo at 2.763, 1 Mo at 2.772, 1 Mo at 2.808, 1 Mo at 2.828, 1 Mo at 2.840, 2 Mo at 3.161, 1 Mo at 3.186", "move_off_the_site_ang": 0.05, "bader_charge_e": 0.57, "segregation_on_the_coarser_mesh_eV": 0.107}}, {"height_ang": -2.03, "segregation_energy_eV": {"r2SCAN": 0.05, "PBEsol": 0.063, "RPBE": 0.054}, "r2SCAN": {"without_the_guest": {"neighbours_ang": "1 Mo at 2.715, 4 Mo at 2.727, 2 Mo at 2.730, 1 Mo at 2.857, 1 Mo at 3.139, 4 Mo at 3.150", "bader_charge_e": 0.02}, "neighbours_ang": "1 Mo at 2.747, 4 Mo at 2.758, 1 Mo at 2.766, 1 Mo at 2.777, 1 Mo at 2.858, 2 Mo at 3.136, 1 Mo at 3.158, 2 Mo at 3.173", "move_off_the_site_ang": 0.03, "bader_charge_e": 0.62, "segregation_on_the_coarser_mesh_eV": 0.054}}, {"height_ang": -3.32, "segregation_energy_eV": {"r2SCAN": 0.069}, "r2SCAN": {"without_the_guest": {"neighbours_ang": "1 Mo at 2.715, 3 Mo at 2.722, 4 Mo at 2.730, 1 Mo at 3.139, 3 Mo at 3.145, 2 Mo at 3.152", "bader_charge_e": 0.01}, "neighbours_ang": "1 Mo at 2.741, 4 Mo at 2.748, 2 Mo at 2.751, 1 Mo at 2.756, 4 Mo at 3.150, 2 Mo at 3.156", "move_off_the_site_ang": 0.0, "bader_charge_e": 0.61, "segregation_on_the_coarser_mesh_eV": 0.071}}, {"height_ang": -9.74, "segregation_energy_eV": {"r2SCAN": -0.014}, "r2SCAN": {"without_the_guest": {"neighbours_ang": "7 Mo at 2.728, 1 Mo at 2.732, 5 Mo at 3.150, 1 Mo at 3.154", "bader_charge_e": 0.0}, "neighbours_ang": "8 Mo at 2.750, 6 Mo at 3.156", "move_off_the_site_ang": 0.0, "bader_charge_e": 0.61, "segregation_on_the_coarser_mesh_eV": -0.019}}, {"height_ang": -11.03, "role": "the reference", "stands_at_eV": 0.0, "r2SCAN": {"without_the_guest": {"neighbours_ang": "8 Mo at 2.729, 6 Mo at 3.150", "bader_charge_e": 0.0}, "neighbours_ang": "8 Mo at 2.750, 6 Mo at 3.155", "move_off_the_site_ang": 0.0, "bader_charge_e": 0.61}}], "relaxation_volume_at_the_reference_from_the_cell's_pressure_r2SCAN_ang3": 2.0, "clean_fault_r2SCAN": {"energy_mJ_per_m2": 1591, "expansion_along_the_normal_ang": 0.18, "volume_for_each_site_ang3": 15.77}, "perfect_crystal_r2SCAN": {"space_group": "Im-3m (229)", "unstrained_cell_to_which_the_indices_refer": {"a_ang": 3.151, "b_ang": 3.151, "c_ang": 3.151, "alpha": 90.0, "beta": 90.0, "gamma": 90.0}, "bulk_modulus_at_fixed_shape_and_sites_GPa": 272}, "structures_r2SCAN": {"about": "The atoms are those nearest the guest, in Å from it, with z along the fault's normal.", "cell_ang": [[0.0, -8.912, 0.0], [8.186, 4.456, 0.0], [0.646, -2.228, 22.051]], "at_a_height_of_-0.75_ang": ["Ta 0.000 0.000 0.000", "Mo -0.275 2.299 1.479", "Mo -0.274 -2.298 1.482", "Mo -0.924 -2.235 -1.336", "Mo -0.923 2.236 -1.338", "Mo 0.908 0.000 -2.619", "Mo 2.808 0.002 -0.044", "Mo -2.827 0.001 -0.051", "Mo 0.630 0.001 2.770", "Mo 1.813 -2.221 -1.328", "Mo 1.813 2.224 -1.329", "Mo -1.829 0.001 -2.608", "Mo -2.077 0.000 2.731", "Mo 2.452 -2.217 1.457", "Mo 2.454 2.221 1.457", "Mo -2.998 -2.235 1.459", "Mo -2.997 2.236 1.460", "Mo 3.364 0.001 2.747", "Mo -0.017 -4.455 -0.068", "Mo -3.646 -2.217 -1.332", "Mo -3.645 2.219 -1.333", "Mo -0.009 -2.227 -3.892", "Mo -0.010 2.228 -3.893", "Mo 3.641 0.001 -2.619", "Mo -1.186 -2.232 4.040", "Mo -1.185 2.234 4.040", "Mo 1.550 -2.230 4.038", "Mo 1.550 2.231 4.039"], "at_the_reference": ["Ta 0.000 0.000 0.000", "Mo 2.749 0.000 0.001", "Mo -2.749 0.000 -0.001", "Mo 0.915 -2.246 1.296", "Mo 0.913 0.000 -2.594", "Mo -0.913 0.000 2.594", "Mo -0.915 2.246 -1.296", "Mo 0.915 2.246 1.296", "Mo -0.915 -2.246 -1.296", "Mo 1.824 -2.230 -1.288", "Mo -1.824 2.230 1.288", "Mo 1.824 2.230 -1.288", "Mo -1.824 -2.230 1.288", "Mo 1.822 0.000 2.577", "Mo -1.822 0.000 -2.577", "Mo 3.637 -2.228 1.289", "Mo -3.637 2.228 -1.289", "Mo 0.000 -4.456 0.000", "Mo 3.638 2.229 1.290", "Mo -3.638 -2.229 -1.290", "Mo -3.640 0.000 2.577", "Mo 3.640 0.000 -2.577", "Mo 0.000 -2.231 -3.866", "Mo 0.000 2.231 3.866", "Mo 0.000 2.231 -3.867", "Mo 0.000 -2.231 3.867"]}, "run_times": ["r²SCAN relaxation of the perfect crystal, in the DFT code (1 atoms): 13 s on 8 vCPUs (AMD EPYC).", "r²SCAN single points of the perfect crystal, in the DFT code, in which at least one calculation stopped for want of memory (17 atoms): 650 s on 8 vCPUs (AMD EPYC).", "r²SCAN relaxations and single points along a slip, in the DFT code, 2 runs (17 atoms): 301 to 2,166 s each on 16 vCPUs (AMD EPYC).", "a search of a guest's sites and forms on the learned potential PET-MAD (102 atoms): 48 s on 16 vCPUs (AMD EPYC).", "r²SCAN runs of the wide cell without a guest, in the DFT code, 2 runs (102 atoms): 150 to 820 s each on 16 vCPUs (AMD EPYC, Intel Xeon).", "r²SCAN relaxation and single point of a guest at one site, in the DFT code, 5 runs (102 atoms): 1,533 to 4,773 s each on 16 vCPUs (Intel Xeon).", "PBEsol search for the perfect crystal's volume, in the DFT code (1 atoms): 5 s on 8 vCPUs (AMD EPYC).", "PBEsol single points on r²SCAN's structures, in the DFT code, 3 runs (102 atoms): 615 to 866 s each on 16 vCPUs (AMD EPYC 9755, Intel Xeon 6975P-C).", "RPBE search for the perfect crystal's volume, in the DFT code (1 atoms): 6 s on 8 vCPUs (AMD EPYC).", "RPBE single points on r²SCAN's structures, in the DFT code, 3 runs (102 atoms): 429 to 606 s each on 16 vCPUs (AMD EPYC, Intel Xeon 6975P-C)."]}